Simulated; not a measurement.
{"property": "ideal hydrostatic tensile strength", "host": "TiAl", "host_structure": "L1₀", "load": "hydrostatic tension", "series": ["Ideal strengths of L1₀ TiAl", "The ideal strength of crystals in hydrostatic tension"], "definition": "The crystal is expanded, with its atoms relaxed and its shape set so that the stress is the same in every direction. The strain is the mean linear one. The x axis is along [1 0 0]. The ideal strength is the first peak of the true stress against the engineering strain, along a path that keeps the cell's periodicity and the symmetry that the load leaves. It is an upper bound for a crystal with no defects, and real ones usually fail far below it.", "method": "r²SCAN, PBEsol and RPBE each relaxed the crystal and followed its own path, in VASP 6.6.1 (a patched build), in a cell of 2 atoms with 4,500 k-points and Methfessel–Paxton smearing of 0.2 eV. All values are from plane waves to 600 eV and the PAW datasets Ti_sv_GW and Al. Stresses were corrected for the basis's Pulay stress. An optimiser of ours relaxed whatever the load's symmetry leaves free, until what was left should change the stress by about 1% or 0.02 GPa, though a point, even the peak, can be some 6% high where the crystal is about to give way. The highest point was then nudged, within that symmetry, and relaxed again more tightly. A fall of under 2% or 0.12 GPa isn't counted as a peak. The peak is the highest calculated point, so its strain can be off by half a step, and its stress can be about 2% low. The runs had no spin. r²SCAN's path was tested near its highest stress, and further back if it was unstable there. The test took the phonons by finite displacements (Phonopy), at the 16 wavevectors of a supercell of 32 atoms with 108 k-points, and long waves in every direction from the elastic constants under that stress. It misses instabilities at other wavevectors, and any that has healed by that strain. Wavevectors are in the conventional cell's reciprocal vectors. There is no spin–orbit coupling, zero-point motion or temperature.", "known_errors": "Values of this sort haven't been checked against measurements. In a sample of cases, a finer k-mesh with less smearing moved most peaks by under 1%, but several metals' by up to 7%. Where a curve pauses, the mesh can also decide whether that pause counts as the first peak, and so change the value severalfold. Single points in a second code, our DFT code, on the same structures gave most peak stresses within 2%, and all over 1 GPa within 6%. A metal's first slope is less certain than its peak. ", "doubts": ["Some of these results are doubtful; see the notes after them."], "peak_stress_GPa": {"r2SCAN": 21.6, "PBEsol": 21.5, "RPBE": 19.0}, "agreement": "The methods span 2.6 GPa, or 13% of their mean size.", "strain_at_the_peak_percent": {"r2SCAN": 16.0, "PBEsol": 16.0, "RPBE": 16.0}, "how_the_path_ends": {"r2SCAN, PBEsol and RPBE": "The stress passes through a smooth peak."}, "earlier_instability": "In r²SCAN no tested phonon or long wave is clearly unstable at a strain of 14.0%, where the stress is 99% of its highest.", "peak_stress_over_three_times_the_bulk_modulus_r2SCAN": 0.06, "unstrained_crystal": {"space_group": "P4/mmm (123)", "conventional_cell_to_which_the_indices_refer": {"r2SCAN": {"a_ang": 3.975, "c_ang": 4.062}, "PBEsol": {"a_ang": 3.955, "c_ang": 4.04}, "RPBE": {"a_ang": 4.024, "c_ang": 4.104}}, "three_times_the_bulk_modulus_from_the_elastic_constants_r2SCAN_GPa": 363, "the_same_from_a_parabola_through_the_path's_first_three_points_r2SCAN_GPa": 361, "structure_r2SCAN": {"cell_ang": [[1.988, -1.988, 0.0], [1.988, 1.988, 0.0], [0.0, 0.0, 4.062]], "atoms_ang": ["Ti 0.000 0.000 0.000", "Al 1.988 0.000 2.031"]}}, "path_r2SCAN": {"columns": ["strain_percent", "stress_GPa", "energy_meV_per_atom", "volume_change_percent", "the_Ti–Al_bond_that_stretches_most_ang"], "rows": ["0.0 | 0.0 | 0.0 | 0.0 | 2.842", "0.8 | 2.76 | 3.5 | 2.4 | 2.865", "2.0 | 6.4 | 20.8 | 6.1 | 2.899", "4.0 | 11.3 | 78.4 | 12.5 | 2.957", "6.0 | 15.0 | 166.6 | 19.1 | 3.014", "8.0 | 17.7 | 279.9 | 26.0 | 3.072", "10.0 | 19.5 | 413.6 | 33.1 | 3.13", "12.0 | 20.7 | 563.4 | 40.5 | 3.188", "14.0 | 21.4 | 725.8 | 48.1 | 3.246", "16.0 | 21.6 | 897.5 | 56.1 | 3.304", "18.0 | 21.5 | 1075.7 | 64.3 | 3.362", "20.0 | 21.1 | 1257.8 | 72.8 | 3.42"]}, "tests_of_stability_r2SCAN": {"columns": ["strain_percent", "lowest_phonon", "stiffness_of_the_softest_long_wave_GPa"], "rows": ["14.0 | 0.96 THz at q = (0, 0, 0.5) | 19.9"]}, "path_PBEsol_strain_percent_and_stress_GPa": "0.0 0.0; 0.8 2.75; 2.0 6.37; 4.0 11.2; 6.0 14.9; 8.0 17.5; 10.0 19.4; 12.0 20.6; 14.0 21.3; 16.0 21.5; 18.0 21.4; 20.0 21.0", "path_RPBE_strain_percent_and_stress_GPa": "0.0 0.0; 0.8 2.47; 2.0 5.72; 4.0 10.1; 6.0 13.3; 8.0 15.7; 10.0 17.3; 12.0 18.3; 14.0 18.8; 16.0 19.0; 18.0 18.9; 20.0 18.5", "at_the_highest_stress_r2SCAN": {"space_group": "P4/mmm (123)", "stresses_xx_yy_zz_yz_xz_xy_GPa_tension_positive": [21.6, 21.6, 21.6, 0.0, 0.0, 0.0], "bonds_in_the_cell_with_their_lengths_unstrained_and_here_ang": ["8 Ti–Al: 2.84 to 3.30", "2 Ti–Ti: 2.81 to 3.25", "2 Al–Al: 2.81 to 3.25"], "structure": {"cell_ang": [[2.296, -2.296, 0.0], [2.296, 2.296, 0.0], [0.0, 0.0, 4.752]], "atoms_ang": ["Ti 0.000 0.000 0.000", "Al 2.296 0.000 2.376"]}}, "notes_on_the_results": {"doubts": ["At the highest stress, r²SCAN has a state with moments of up to 1.1 μB that is 81.2 meV an atom lower. On the same structure its stress is about 19.1 GPa, against 21.6 without spin."]}, "run_times": ["r²SCAN relaxation of the crystal, in VASP (2 atoms): 382 s on 16 vCPUs (AMD EPYC).", "r²SCAN relaxations along the path, in VASP (2 atoms): 520 s on 16 vCPUs (AMD EPYC).", "r²SCAN single point at the peak, and a trial of moments, in VASP (2 atoms): 212 s on 16 vCPUs (Intel Xeon).", "r²SCAN phonons and stiffness of the unstrained crystal, in VASP (32 atoms): 2,165 s on 32 vCPUs (AMD EPYC).", "r²SCAN phonons and stiffness of the strained crystal, in VASP (32 atoms): 6,817 s on 32 vCPUs (Intel Xeon).", "PBEsol relaxation of the crystal, in VASP (2 atoms): 45 s on 16 vCPUs (AMD EPYC).", "PBEsol relaxations along the path, in VASP (2 atoms): 252 s on 16 vCPUs (AMD EPYC).", "RPBE relaxation of the crystal, in VASP (2 atoms): 51 s on 16 vCPUs (AMD EPYC).", "RPBE relaxations along the path, in VASP (2 atoms): 669 s on 16 vCPUs (AMD EPYC)."]}